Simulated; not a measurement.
{"formula": "CaZrGeO5", "space_group": "C2/c", "property": "Bader charges", "method": {"name": "r²SCAN, with Bader's analysis of the density", "program": "our DFT code", "known_error": "In our tests on over 100 crystals, our DFT code's and VASP's mean charges of an element differed by 0.01 e in the median, and by about 0.3 e at most, in perchlorates, where our DFT code's match a calculation with all the electrons."}, "notes": ["A Bader charge is not an oxidation state: in a salt it's usually smaller, and in an alloy it also counts how the atoms share the space.", "Our own script averages the atoms' charges, and gives any maximum of the density on a bond between two like atoms of a non-metal or metalloid to those atoms.", "The remaining notes are on the crystal's structure and ground state.", "The gap in r²SCAN is typically 20 to 30% too narrow, by our tests."], "values": {"mean_charges_e": {"Ca": 1.65, "Zr": 2.71, "Ge": 2.46, "O": -1.36}, "mean_basin_volumes_Å3": {"Ca": 12.7, "Zr": 9.9, "Ge": 7.9, "O": 15.3}}, "structure": {"cell": {"a": 6.84, "b": 9.148, "c": 7.455, "beta": 113.18}, "sites": [["Ca", "4e", 0, 0.3305, 0.25], ["Zr", "4a", 0, 0, 0], ["Ge", "4e", 0, 0.6784, 0.25], ["O", "4e", 0, 0.0854, 0.25], ["O", "8f", 0.113, 0.2111, 0.6231], ["O", "8f", 0.1778, 0.4425, 0.9181]], "relaxed_in": "r²SCAN", "starting_structure": "a guess, made by putting other elements into a known structure and scaling its cell"}, "ground_state": {"method": "r²SCAN", "program": "our DFT code", "energy_above_hull_meV_per_atom": 13, "magnetic_order": "none"}, "run_times": {"this_property": ["Our DFT code, r²SCAN single point with Bader charges (16 atoms, 192 k-points): 9 s on 16 vCPUs (AMD EPYC)."]}}